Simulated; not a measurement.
{"title": "Ordered monolayers of R–SO₃H (R = octyl) on bare hexagonal La₂O₃(0001)", "method": "Plane-wave PAW DFT in VASP 6.6.1, at 0 K with no vibrations. rev-vdW-DF2 relaxed the structures, and r²SCAN+rVV10, optB88-vdW and BEEF-vdW are single points on those. The three vdW-DFs use VASP's recommended PAW datasets at 500 eV, and r²SCAN+rVV10 harder ones at 600 eV. The single points have real-space projectors, a dipole correction and on a metal a finer mesh of k-points than the relaxations. Smearing is Gaussian, of 0.15 eV on a metal and otherwise 0.03, and energies are extrapolated to none. At each density, rigid molecules with extended chains were packed from random starts, the learned potential PET-MAD-S with D3 relaxed and varied the best of those, and DFT relaxed the lowest few. The free molecule is the lowest of up to four conformers, with its chain extended. A second search on the potential began from the lowest arrangements of the heads and their protons that it had found with ethyl tails. Where a layer seemed to lie too high it had a further start, which was built from a like layer with another tail or on a like face, or came from a longer search on the potential.", "known_errors": "This kind of calculation missed our marks against measured monolayers, each of which was compared at its measured density, or else at the one with the lowest energy per molecule. For 33 layers the change of work function was off by 0.5 to 0.6 eV (69 to 87%, by the functional), mostly too negative, which is about as poor as guessing one value. Only 8 of those were measured from a clean face, and there rev-vdW-DF2 was off by 0.4 eV (56%). The tilts of 22 were off by 23° (109%), mostly too large. The thicknesses of 13 were off by 18%, and the densities of 18 by 19%, both mostly too small. The energies are unchecked. A second, harder search of 55 random layers found a packing over 0.1 eV lower for 3 of them, by up to 0.3 eV (16%). It moved their changes of work function, which depend strongly on the packing, by about 0.14 eV (12%) on average, and by up to 1.6 eV. Finer k-points moved 16 layers' energies by at most 0.02 eV (0.3% on average). The layer is a perfect crystal with at most three molecules in its cell, on a flat face. So small a cell can space the heads unevenly, which overstates a layer's crowding. A real layer has disordered chains, domains and pinholes, and may rebuild the face, as thiolates do on Cu, Ag and Au by binding adatoms. The search started from the stated form of the head, with acidic protons free to move, so another form may be lower. No barrier to forming the layer, or to its falling apart, was calculated. The energies leave out the entropy that a gas loses on binding, and any solvent, so they don't by themselves say which density forms. ", "face": {"name": "bare hexagonal La₂O₃(0001)", "made": "The slab was cut from the bulk crystal, with 2 layers of five planes, of which the lowest is held. Its back is bare and relaxed. It keeps the lattice constants of r²SCAN+rVV10, and was relaxed again in each layer's own cell."}, "molecule": {"formula": "C₈H₁₈O₃S", "smiles": "OS(=O)(=O)CCCCCCCC", "R": "octyl"}, "equation": "R–SO₃H → RSO₃* + H*", "notation": "* marks what is on the face, and a negative energy is downhill from the clean face and the gas. The H* is on one of the face's anions. A tilt is from the face's normal, and the thickness runs from the clean face's highest atom to each molecule's highest, both other than H, and is averaged over the cell's molecules. The change of work function is that of the vacuum level over the face, against that under the slab. It leaves out band bending.", "layers": [{"molecules_per_nm²": 4.99, "area_per_molecule_Å²": 20.0, "molecules_in_the_cell": 2, "k_points": "3×3", "energy_of_the_equation_per_molecule_eV": {"rev-vdW-DF2": -2.43, "r²SCAN+rVV10": -2.81, "optB88-vdW": -2.8}, "energy_per_area_in_rev-vdW-DF2_eV_per_nm²": -12.1, "gauche_bonds_within_the_cell's_tails": 0, "each_molecule's_bonds_to_the_face_Å": ["O–La 2.61, O–La 2.62, O–La 2.92, O–La 3.22", "O–La 2.56, O–La 2.68, O–La 2.74, O–La 2.85, O–La 3.08"], "packings_relaxed_with_the_potential": 480, "DFT's_other_packings_above_it_eV_per_molecule": [0.0, 0.05, 0.05, 0.05], "notes_on_the_results": {"doubts": ["One of the face's La has moved by 1.0 Å under the layer, and the values include that change of the face."]}}, {"molecules_per_nm²": 3.74, "area_per_molecule_Å²": 26.7, "molecules_in_the_cell": 2, "k_points": "2×3", "energy_of_the_equation_per_molecule_eV": {"rev-vdW-DF2": -3.36, "r²SCAN+rVV10": -3.63, "optB88-vdW": -3.77}, "energy_per_area_in_rev-vdW-DF2_eV_per_nm²": -12.6, "gauche_bonds_within_the_cell's_tails": 0, "each_molecule's_bonds_to_the_face_Å": ["O–La 2.64, O–La 2.66, O–La 2.74, O–La 3.11", "O–La 2.58, O–La 2.80, O–La 2.92, O–La 3.01, O–La 3.13"], "packings_relaxed_with_the_potential": 479, "DFT's_other_packings_above_it_eV_per_molecule": [0.23, 0.28, 0.28, 0.34], "notes_on_the_results": {"doubts": ["One of the face's O has moved by 2.4 Å under the layer, and the values include that change of the face."]}}, {"molecules_per_nm²": 2.99, "area_per_molecule_Å²": 33.4, "molecules_in_the_cell": 2, "k_points": "2×3", "energy_of_the_equation_per_molecule_eV": {"rev-vdW-DF2": -3.12, "r²SCAN+rVV10": -3.44, "optB88-vdW": -3.54}, "energy_per_area_in_rev-vdW-DF2_eV_per_nm²": -9.4, "gauche_bonds_within_the_cell's_tails": 0, "each_molecule's_bonds_to_the_face_Å": ["O–La 2.76, O–La 2.84, O–La 2.87, O–La 2.91", "O–La 2.54, O–La 2.61, O–La 2.90, O–La 3.07"], "packings_relaxed_with_the_potential": 438, "DFT's_other_packings_above_it_eV_per_molecule": [0.01, 0.01, 0.07], "notes_on_the_results": {"doubts": ["One of the face's O has moved by 1.1 Å under the layer, and the values include that change of the face."]}}], "between_the_densities": {"molecules_per_nm²_with_the_lowest_energy_per_molecule": {"rev-vdW-DF2": 3.74, "r²SCAN+rVV10": 3.74, "optB88-vdW": 3.74, "BEEF-vdW": 3.74}, "one_density_is_within_0.05_eV_of_the_lowest_in_every_method": true, "energy_of_each_added_molecule_eV": {"from 2.99 to 3.74 per nm²": {"rev-vdW-DF2": -4.3, "r²SCAN+rVV10": -4.4, "optB88-vdW": -4.7, "BEEF-vdW": -4.4}}, "note": "An added molecule's energy is a small difference between two layers, which magnifies their errors several times."}, "structure_of_one_layer": {"molecules_per_nm²": 3.74, "cell_Å": [[-7.857, 0.0, 0.0], [0.0, -6.805, 0.0], [0.0, 0.0, 42.0]], "atoms_Å": ["O -3.93 -2.27 1.00 held", "La -5.89 -1.14 1.60 held", "O -1.97 -3.40 3.11 held", "La -3.93 -2.27 4.59 held", "O -5.90 -1.14 5.24 held", "O -3.82 -2.33 7.02", "La -5.80 -1.22 7.72", "O 1.70 -0.97 10.31", "La -2.02 -3.30 11.45", "O -4.07 -2.06 12.22", "O -0.00 -2.27 1.00 held", "La -1.97 -1.14 1.60 held", "O -5.90 -3.40 3.11 held", "La -0.00 -2.27 4.59 held", "O -1.97 -1.14 5.24 held", "O -0.08 -2.22 7.11", "La -2.04 -1.05 7.71", "O -3.95 -0.03 8.71", "La 1.98 -3.33 10.92", "O -1.76 -1.22 10.42", "O -1.97 -5.67 1.00 held", "La -3.93 -4.54 1.60 held", "O -0.00 0.00 3.11 held", "La -1.97 -5.67 4.59 held", "O -3.93 -4.54 5.24 held", "O -1.89 -5.63 7.11", "La -4.03 -4.62 7.73", "O -5.87 -3.44 8.71", "La 0.02 -6.69 11.36", "O -3.67 -4.36 10.37", "O -5.89 -5.67 1.00 held", "La -0.00 -4.54 1.60 held", "O -3.93 0.00 3.11 held", "La -5.90 -5.67 4.59 held", "O -0.00 -4.54 5.24 held", "O -6.01 -5.73 7.02", "La 0.07 -4.45 7.70", "O -0.27 -4.57 10.38", "La -3.99 -6.74 10.90", "O 1.99 -5.44 12.14", "O 0.74 -0.52 13.84", "S 0.37 -1.92 14.14", "O 0.14 -2.62 12.82", "O -0.77 -2.06 15.04", "C 1.78 -2.71 14.89", "C 2.32 -1.94 16.10", "C 3.66 -2.52 16.56", "C 4.21 -1.88 17.83", "C 5.57 -2.45 18.22", "C 6.16 -1.86 19.50", "C 7.53 -2.44 19.84", "C 8.11 -1.91 21.15", "H 1.45 -3.73 15.15", "H 2.54 -2.81 14.10", "H 1.57 -1.98 16.92", "H 2.45 -0.88 15.82", "H 4.40 -2.42 15.75", "H 3.55 -3.61 16.73", "H 4.29 -0.78 17.69", "H 3.49 -2.02 18.67", "H 6.28 -2.28 17.38", "H 5.48 -3.54 18.33", "H 5.47 -2.04 20.34", "H 6.24 -0.76 19.40", "H 8.23 -2.22 19.01", "H 7.46 -3.54 19.89", "H 8.21 -0.81 21.13", "H 7.46 -2.17 22.00", "H 9.11 -2.33 21.36", "O -4.07 -6.35 14.01", "S -2.84 -5.56 14.02", "O -3.02 -4.10 13.95", "O -1.96 -5.97 12.86", "C -2.06 -5.99 15.56", "C -0.74 -5.30 15.89", "C -0.20 -5.85 17.21", "C 1.16 -5.28 17.60", "C 1.67 -5.83 18.93", "C 3.02 -5.25 19.36", "C 3.54 -5.83 20.67", "C 4.89 -5.24 21.09", "H -2.84 -5.75 16.30", "H -1.94 -7.09 15.51", "H -0.89 -4.21 15.95", "H -0.02 -5.50 15.08", "H -0.14 -6.95 17.15", "H -0.93 -5.63 18.02", "H 1.89 -5.52 16.80", "H 1.10 -4.18 17.65", "H 1.75 -6.93 18.87", "H 0.92 -5.62 19.72", "H 2.93 -4.15 19.45", "H 3.77 -5.43 18.56", "H 3.63 -6.93 20.57", "H 2.79 -5.66 21.47", "H 5.65 -5.41 20.32", "H 4.81 -4.15 21.25", "H 5.26 -5.69 22.03", "H -4.04 -1.73 13.14", "H 2.30 -5.66 13.04"]}, "run_times": ["rev-vdW-DF2 relaxation of a molecule in VASP, with the learned potential PET-MAD-S choosing the steps, 2 runs (30 atoms): 287 to 395 s each on 32 vCPUs (AMD EPYC).", "single points of a molecule in VASP, in rev-vdW-DF2, optB88-vdW, BEEF-vdW (30 atoms): 355 s on 32 vCPUs (AMD EPYC).", "single points of a molecule in VASP, in r²SCAN+rVV10 (30 atoms): 346 s on 32 vCPUs (AMD EPYC).", "search over packings with the learned potential PET-MAD-S and D3, 22 runs (54 to 110 atoms): 468 to 1,512 s each on 32 vCPUs (AMD EPYC, Intel Xeon).", "rev-vdW-DF2 relaxation in VASP, with the learned potential PET-MAD-S choosing the steps, 14 runs (90 to 110 atoms): 849 to 2,383 s each on 32 vCPUs (AMD EPYC, Intel Xeon).", "rev-vdW-DF2 relaxation in VASP, with the learned potential PET-MAD-S choosing the steps, 6 runs (30 to 50 atoms): 611 to 10,952 s each on 16 vCPUs (AMD EPYC, Intel Xeon).", "single points in VASP, in rev-vdW-DF2, optB88-vdW, BEEF-vdW, 3 runs (90 to 110 atoms): 741 to 1,688 s each on 32 vCPUs (AMD EPYC).", "single points in VASP, in r²SCAN+rVV10, 6 runs (30 to 110 atoms): 899 to 4,143 s each on 32 vCPUs (AMD EPYC, Intel Xeon).", "single points in VASP, in rev-vdW-DF2, with spin, 3 runs (90 to 110 atoms): 691 to 1,362 s each on 32 vCPUs (AMD EPYC, Intel Xeon).", "single points in VASP, in rev-vdW-DF2, optB88-vdW, BEEF-vdW, 3 runs (30 to 50 atoms): 1,137 to 2,136 s each on 16 vCPUs (AMD EPYC, Intel Xeon)."]}